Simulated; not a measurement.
{"formula": "MnRuAl12", "space_group": "Amm2", "property": "Bader charges", "method": {"name": "r²SCAN, with Bader's analysis of an all-electron density by linearised augmented plane waves (LAPW), on the structure that was relaxed by PAW", "program": "The DFT code, after a first analysis in the DFT code", "known_error": "LAPW is used since a transition metal here has several Al neighbours, and the boundary between them is sensitive to the density near Al. We give no figure for LAPW's own error, and these values are for one functional, one volume and one k-mesh, and for its default basis. The DFT code warns that the density near some atoms is so flat that even a small error or strain could create a maximum there, and change an atom's charge by over 1 e."}, "notes": ["Sites are numbered by element in the order of the structure's list, and are given only where an element's atoms differ by 0.05 e or more.", "A Bader charge is not an oxidation state: in a salt it's usually smaller, and in an alloy it also counts how the atoms share the space.", "Our own script averages the atoms' charges, and gives any maximum of the density on a bond between two like atoms of a non-metal or metalloid to those atoms.", "Electrons between the atoms, as in an electride, count as an atom's unless the density has a maximum there.", "The remaining notes are on the crystal's structure and ground state.", "r²SCAN can give a metal moments that are too large, or that the real one lacks, and can choose the wrong order."], "values": {"mean_charges_e": {"Mn": -4.42, "Ru": -5.75, "Al": 0.85}, "charges_of_unlike_sites_e": {"Al1": 0.82, "Al2": 0.33, "Al3": 0.93, "Al4": 1.28, "Al5": 0.86}, "mean_basin_volumes_Å3": {"Mn": 30.9, "Ru": 39.2, "Al": 12.0}}, "structure": {"cell": {"a": 8.844, "b": 7.482, "c": 6.467}, "sites": [["Mn", "2a", 0, 0, 0], ["Ru", "2b", 0.5, 0, 0.0763], ["Al", "4c", 0.1485, 0, 0.6827], ["Al", "4c", 0.3468, 0, 0.398], ["Al", "4d", 0, 0.1822, 0.3271], ["Al", "4e", 0.5, 0.1816, 0.7414], ["Al", "8f", 0.2461, 0.1771, 0.0366]], "relaxed_in": "r²SCAN", "starting_structure": "a guess, made by putting other elements into another crystal's structure, and relaxing or resizing it with learned potentials"}, "ground_state": {"method": "r²SCAN", "program": "dft", "energy_above_hull_meV_per_atom": 7, "magnetic_order": "antiferromagnetic"}, "notes_on_the_results": {"notes": ["No other run in this record confirms LAPW's figures.", "The LAPW run was spin-polarised, and its cell of 28 atoms ended with an absolute magnetisation of 3.55 μB, for the first analysis's 3.43."]}, "run_times": {"this_property": ["r²SCAN single point with Bader charges, 2 runs (28 atoms, 224 k-points, spin-polarised): 4.0 to 5.8 min each on 16 vCPUs (AMD EPYC).", "r²SCAN all-electron LAPW single point with Bader charges (28 atoms, 224 k-points, spin-polarised): 19 min on 16 vCPUs (Intel Xeon).", "Together these used 7.6 vCPU-hours."]}}